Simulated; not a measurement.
{"formula": "BaHf2O5", "space_group": "C2/m", "property": "effective masses", "method": {"name": "r²SCAN without spin–orbit coupling or phonons, as the bare bands' conductivity masses, averaged over each edge's carriers at 300 K", "program": "The DFT code and BoltzTraP2 26.3.1", "known_error": "We have no test on bands as narrow as its holes', whose masses depend strongly on the functional, and whose real carriers often hop as small polarons, while in our tests the electrons' masses of 12 semiconductors were 8% off HSE06's."}, "notes": ["A carrier's mass is the harmonic mean over directions.", "The distance to the next band is the least at one k-point, among the states within 0.1 eV of the edge.", "Values are capped at 50 mₑ. A heavier mass is only rough, and the interpolation's noise can make it far too light.", "Coordinates of k are in the reciprocal axes of the conventional cell.", "The remaining notes are on the crystal's structure and ground state.", "The gap in r²SCAN is typically 20 to 30% too narrow, by our tests."], "structure": {"cell": {"a": 18.239, "b": 4.098, "c": 9.808, "beta": 102.3}, "sites": [["Ba", "2a", 0, 0, 0], ["Ba", "4i", 0.1484, 0, 0.4995], ["Hf", "4i", 0.2919, 0, 0.1292], ["Hf", "4i", 0.3421, 0, 0.8177], ["Hf", "4i", 0.462, 0, 0.2918], ["O", "2d", 0, 0.5, 0.5], ["O", "4i", 0.0379, 0, 0.7226], ["O", "4i", 0.1765, 0, 0.1612], ["O", "4i", 0.2371, 0, 0.8993], ["O", "4i", 0.297, 0, 0.6213], ["O", "4i", 0.3501, 0, 0.3193], ["O", "4i", 0.3872, 0, 0.0605], ["O", "4i", 0.4489, 0, 0.8077]], "relaxed_in": "r²SCAN", "starting_structure": "a guess, made by putting other elements into another crystal's structure, and relaxing or resizing it with learned potentials"}, "values": {"electron_mass_mₑ": 1.2, "electron_masses_by_direction_mₑ": {"along b": 0.77, "at 20° from the normal to the bc plane": 1.3, "at 20° from c": 2.3}, "electron_density_of_states_mass_mₑ": 1.3, "effective_density_of_conduction_states_at_300_K_per_cm3": 3.5e+19, "conduction_bottom_at": "zone-boundary point k = (1, 0, −0.5)", "distance_to_the_next_conduction_band_eV": 0.22, "hole_mass_mₑ": 4.9, "hole_masses_by_direction_mₑ": {"along b": 3.2, "along c": 3.3, "normal to the bc plane": "over 50"}, "hole_density_of_states_mass_mₑ": 5.7, "effective_density_of_valence_states_at_300_K_per_cm3": 3.4e+20, "valence_top_at": "zone-boundary point k = (0.5, 0.5, −0.5)", "distance_to_the_next_valence_band_eV": 0.3}, "ground_state": {"method": "r²SCAN", "program": "dft", "energy_above_hull_meV_per_atom": 93, "magnetic_order": "none"}, "notes_on_the_results": {"notes": ["Holes, whose edge lies at the zone-boundary point k = (0.5, 0.5, −0.5): 3.20 mₑ along b, 3.30 along c and 8100 normal to the bc plane, with a harmonic mean of 4.87. Their density-of-states mass, with all bands and valleys, is 5.73 mₑ. At the edge's own wavevector, the next band lies 0.39 eV lower. Among the states within 0.1 eV of the edge, that vertical distance falls to about 0.30 eV."]}, "run_times": {"this_property": ["r²SCAN single point with band energies, 5 runs (24 atoms, 24 k-points): from 17 s (bands at 50 k-points) to 40 s (bands at 320 k-points) on 16 vCPUs (AMD EPYC), summing to 2.6 min.", "r²SCAN single point with band energies (24 atoms, 24 k-points, bands at 1 k-point): 13 s on 4 vCPUs (AMD EPYC).", "BoltzTraP2, band interpolation and Boltzmann transport (24 atoms, 6 bands, 430 irreducible k-points): 6 s on 4 vCPUs (AMD EPYC).", "Together these used 42 vCPU-minutes."]}}